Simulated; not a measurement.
{"formula": "LaNi10Si2", "space_group": "Immm", "property": "Bader charges", "method": {"name": "r²SCAN, with Bader's analysis of the density", "program": "our DFT code", "known_error": "In our tests on over 100 crystals, our DFT code's and VASP's mean charges of an element differed by 0.01 e in the median, and by about 0.3 e at most, in perchlorates, where our DFT code's match a calculation with all the electrons."}, "notes": ["Sites are numbered by element in the order of the structure's list, and are given only where an element's atoms differ by 0.05 e or more.", "A Bader charge is not an oxidation state: in a salt it's usually smaller, and in an alloy it also counts how the atoms share the space.", "Our own script averages the atoms' charges, and gives any maximum of the density on a bond between two like atoms of a non-metal or metalloid to those atoms.", "Electrons between the atoms, as in an electride, count as an atom's unless the density has a maximum there."], "caution": "The crystal's structure or ground state is in some doubt; see the notes after the results.", "values": {"mean_charges_e": {"La": 1.42, "Ni": -0.19, "Si": 0.23}, "charges_of_unlike_sites_e": {"Ni1": -0.14, "Ni2": -0.16, "Ni3": -0.06, "Ni4": -0.3}, "mean_basin_volumes_Å3": {"La": 17.9, "Ni": 11.5, "Si": 12.2}}, "structure": {"cell": {"a": 4.708, "b": 7.994, "c": 8.383}, "sites": [["La", "2a", 0, 0, 0], ["Ni", "4g", 0, 0.3482, 0], ["Ni", "4h", 0, 0.2864, 0.5], ["Ni", "4i", 0, 0, 0.358], ["Ni", "8k", 0.25, 0.25, 0.25], ["Si", "4j", 0.5, 0, 0.2588]], "relaxed_in": "r²SCAN", "starting_structure": "a guess, made by putting other elements into a known structure and scaling its cell"}, "ground_state": {"method": "r²SCAN", "program": "our DFT code", "energy_above_hull_meV_per_atom": 82, "magnetic_order": "ferromagnetic", "kind_of_order_is_decided_in_this_method": false}, "notes_on_the_results": {"notes": ["The remaining notes are on the crystal's structure and ground state.", "Another structure of this formula, one built by analogy with a form of TbNi₁₀Si₂, in space group P4/nmm, lies 40 meV per atom below the crystal.", "The magnetic order is undecided, since the lowest states are too close to rank with confidence. DFT often gives a metal weak moments that the real one lacks, so this one's may not be real."]}, "run_times": {"this_property": ["Our DFT code, r²SCAN single point with Bader charges (13 atoms, 576 k-points, spin-polarised): 1.9 min on 16 vCPUs (Intel Xeon)."]}}